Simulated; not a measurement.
{"reaction": "Ir(acac) + N2O → IrO(acac) + N2", "what": "Oxidation in the gas: N2O gives its O to the metal.", "abbreviations": {"acac": "acetylacetonate, C5H7O2"}, "about": "One reaction of two uncharged molecules in the gas. The first is a precursor for atomic layer or chemical vapour deposition, a fragment of one or the product of its earlier exchanges, and the other a co-reactant, etchant, by-product or radical that it may meet. Such reactions run where doses overlap, and are only analogues of those on a surface. The reaction was listed by rule, so the same pair may react faster in another way, and its molecules may never have been made. Each is taken as a monomer, though some, such as BH3 and many of Al's, dimerise. Formulas show which atoms are joined, and no multiple bonds.", "method": {"program": "PySCF 2.15.1, in Gaussian basis sets with density fitting. Elements beyond Kr have scalar-relativistic core potentials, and lighter ones no relativity.", "search": "The learned potential OrbMol-v2 searched each molecule's shapes, conformers and spins. It sought the path from random guesses with the bonds half made, and by drawing the free molecules together, and followed each saddle down on both sides. Isomers of one complex are taken to interconvert freely.", "structures": "The lowest few forms of each molecule and the lowest path's saddles were relaxed in ωB97X-D3(BJ), in def2-TZVP with def2-SVP on C and H. So were that path's intermediates, and the reactants' complex and the deepest one where the potential binds them by over 34 kJ/mol, in one whole spin. That functional also gave the harmonic vibrations (by finite differences), the dipoles, the Mayer bond orders and the Hirshfeld charges, whose free atoms are spherical, spin-restricted Hartree–Fock ones.", "energies": "Single points on those structures in def2-TZVPD, with no counterpoise correction. ωB97M-V is the main method, and each molecule has the spin that is lowest in it. Open shells are unrestricted, and so is a singlet saddle, pair's complex or molecule with a partly filled d shell, where ωB97X-D3(BJ) finds that lower. Those states were tested for stability only in that functional, from which the others start. The d⁰ molecules of Cr, Ru and Os were tested too, unless a doubt says otherwise, but are taken as open shells only where all four functionals prefer that by 8 kJ/mol or more, since exact exchange favours it. Other singlet molecules are restricted and untested. r²SCAN has no exact exchange, and usually puts barriers too low. Spin–orbit coupling is left out, but for the levels of free O, OH and halogen atoms, which are from separate first-order PBE0 runs in our DFT code.", "thermal_terms": "Ideal gases at 1 bar, of rigid rotors with unscaled harmonic vibrations, each in one conformer. The entropy of modes under about 100 cm⁻¹ is damped by Grimme's formula. All the methods share these terms.", "rates": "Transition-state theory from the free reactants over each saddle, with Eckart's tunnelling. That is in series with their meeting, as hard spheres 5 Å across, and with the products' parting, by detailed balance with such a meeting (or for a single product, with its falling apart at kT/h). They're forward rates, in the limit of high pressure, with any complex in a steady state. An error of 10 kJ/mol changes one eightfold at 300 °C. The shared entropies' error can be tenfold too, and isn't in the spread."}, "known_errors": ["Against measurements on small molecules, ωB97M-V missed three of our five marks. Its reaction enthalpies are off by 7 kJ/mol on average (8%) in 27 cases with no transition metal, which passed, and by 20 (24%) in 14 with one, which missed. Its 16 rates of abstraction are off threefold on average, which passed. Its 12 other rates are off twentyfold, and their changes between like cases by 106%, which missed. The worst are its only two of transition metals: Ti(NMe2)4 with NH3 is ten million times too slow, for no known reason, and Fe(CO)4 with H2, which changes spin, 20,000 times too fast. Its 20 activation energies are off by 7 kJ/mol (42%), which missed. In that order CCSD(T), which lacks that Ti case, is off by 6%, 16%, elevenfold, eightfold and 21%. Four more cases have no calculated rate. Nearly all the rates are of silanes and germanes, and none is of Mo, W, Ru, Rh or Ir, nor of an exchange between centres, a silylation, an addition to an oxo or a transfer of O.", "In 47 random cases with a rate, most of them small, a separate search from other random starts gave one over ten times higher in 1 (2%), by 300,000 times, and over ten times lower in 2.", "DFT refines only the potential's lowest saddle for a stage, unless that fails. "], "molecules": {"Ir(acac)": {"spin": "singlet", "charges_e": ["Ir +0.05"], "dipole_D": 2.35, "symmetry_number": 2}, "N2O": {"spin": "singlet", "reacting_bonds": ["N–O 1.18 Å, order 1.74"], "charges_e": ["N +0.22"], "dipole_D": 0.16, "symmetry_number": 1}, "IrO(acac)": {"spin": "triplet", "other_spins_over_it_kJ_mol": {"singlet, as one determinant that mixes spins (⟨S²⟩ is 0.37 in ωB97M-V), so the pure spin's gap can be twice this": {"ωB97M-V": 3.5, "PW6B95-D3(BJ)": 3.5, "PBE0-D3(BJ)": 6.2, "r²SCAN-D4": 5.3}}, "reacting_bonds": ["Ir–O 1.70 Å, order 2.07"], "charges_e": ["Ir +0.32"], "dipole_D": 6.42, "symmetry_number": 2}, "N2": {"spin": "singlet", "dipole_D": 0.0, "symmetry_number": 2}}, "reaction_enthalpy_at_298_K_kJ_mol": {"ωB97M-V": -336.9, "PW6B95-D3(BJ)": -314.1, "PBE0-D3(BJ)": -304.1, "r²SCAN-D4": -322.3, "range": "32.8 kJ/mol, 10% of their mean size", "signs": "agree"}, "of_which_zero_point_kJ_mol": -8.7, "reaction_entropy_at_298_K_J_mol_K": 12.4, "ωB97M-V_reaction_free_energy_at_1_bar_kJ_mol": {"100 °C": -341.3, "200 °C": -342.3, "300 °C": -343.3, "400 °C": -344.4}, "paths": [{"whole_spin": "singlet", "tries": 256, "path": "The lowest found. A lower one may exist.", "stages": [{"saddle_between": "the reactants' complex and the products' complex, by descents on the potential, whose saddle is like this one", "imaginary_mode_cm-1": "197i", "enthalpy_over_the_free_reactants_at_298_K_kJ_mol": {"ωB97M-V": -59.5, "PW6B95-D3(BJ)": -60.8, "PBE0-D3(BJ)": -67.0, "r²SCAN-D4": -92.3, "range": "32.8 kJ/mol, 47% of their mean size", "signs": "agree"}, "of_which_zero_point_kJ_mol": -2.3, "entropy_at_298_K_J_mol_K": -151.6, "parting": ["N–O 1.43 Å, order 0.78"], "forming": ["Ir–O 1.98 Å, order 0.89"], "other_bonds_between_the_two": ["Ir–N 3.00 Å, order 0.23", "Ir–N 1.96 Å, order 0.74"], "charge_on_the_first_reactants_atoms_e": 0.3, "structure_Å": "Ir 0.00 0.00 0.00; C -3.67 1.89 1.21; H -3.98 2.46 2.09; H -3.78 2.51 0.31; H -4.33 1.02 1.08; C -2.24 1.42 1.31; O -1.82 0.77 0.30; C -1.48 1.70 2.45; H -1.95 2.24 3.27; C -0.14 1.34 2.59; C 0.63 1.69 3.84; H 1.52 2.27 3.57; H 0.02 2.27 4.55; H 0.97 0.76 4.33; O 0.57 0.71 1.73; N 1.13 -2.72 0.56; N 0.96 -1.71 0.07; O 1.51 -0.87 -0.94"}], "lowest_complexes_found": [{"what": "the reactants' complex", "enthalpy_over_the_free_reactants_at_298_K_kJ_mol": {"ωB97M-V": -130.2, "PBE0-D3(BJ)": -153.6, "r²SCAN-D4": -162.5, "range": "32.3 kJ/mol, 22% of their mean size", "signs": "agree"}, "entropy_at_298_K_J_mol_K": -150.1, "parting": ["N–O 1.19 Å, order 1.79"], "forming": ["Ir–O 4.24 Å, order 0.07"], "other_bonds_between_the_two": ["Ir–N 1.94 Å, order 0.75", "Ir–N 3.05 Å, order 0.15"], "charge_on_the_first_reactants_atoms_e": -0.03}]}, {"whole_spin": "triplet", "tries": 624, "path": "The lowest found. A lower one may exist.", "stages": [{"imaginary_mode_cm-1": "45i", "enthalpy_over_the_free_reactants_at_298_K_kJ_mol": {"ωB97M-V": 0.1, "PW6B95-D3(BJ)": 4.8, "PBE0-D3(BJ)": -11.1, "r²SCAN-D4": -23.4, "range": "28.2 kJ/mol, 286% of their mean size", "signs": "differ"}, "of_which_zero_point_kJ_mol": -0.6, "entropy_at_298_K_J_mol_K": -141.8, "parting": ["N–O 1.22 Å, order 1.61"], "forming": ["Ir–O 3.35 Å, order 0.09"], "other_bonds_between_the_two": ["Ir–N 1.97 Å, order 0.84"], "charge_on_the_first_reactants_atoms_e": 0.34, "spin_on_them": 0.99, "structure_Å": "Ir 0.00 0.00 0.00; C -2.61 0.67 -3.24; H -1.93 1.29 -3.85; H -3.63 1.06 -3.32; H -2.57 -0.35 -3.65; C -2.11 0.65 -1.82; O -0.94 0.16 -1.70; C -2.92 1.15 -0.78; H -3.90 1.53 -1.07; C -2.59 1.19 0.58; C -3.57 1.74 1.58; H -4.51 2.06 1.11; H -3.11 2.58 2.11; H -3.78 0.96 2.33; O -1.48 0.80 1.08; N 1.53 -0.80 -0.95; N 2.16 -1.75 -0.56; O 2.13 -2.56 0.35"}]}], "rates": {"whole_spin": "singlet", "°C": [100, 200, 300, 400], "log10_rate_constant_cm3_per_molecule_and_s": {"ωB97M-V": [-9.4, -9.4, -9.4, -9.7], "PW6B95-D3(BJ)": [-9.4, -9.4, -9.4, -9.6], "PBE0-D3(BJ)": [-9.4, -9.4, -9.4, -9.4], "r²SCAN-D4": [-9.4, -9.4, -9.4, -9.3], "range": [0.0, 0.0, 0.0, 0.4]}, "ωB97M-V_log10_chance_per_collision": [0.0, 0.0, -0.1, -0.3], "ωB97M-V_limited_at_300_°C_by": "the reactants' meeting, so this is only a ceiling, and the need to line up can make the real rate far lower", "ωB97M-V_tunnelling_factor_at_the_highest_saddle": [1.0, 1.0, 1.0, 1.0]}, "doubts": ["An open 5d shell has strong spin–orbit coupling, which is left out, and can move these energies by tens of kJ/mol.", "N2O's saddles are easily missed. In 49 such reactions of carbonyls, half as many tries again raised three rates (6%) by two to six powers of ten, so a far faster path may exist.", "Some of these results are doubtful; see the notes after them."], "notes_on_the_results": {"doubts": ["A complex didn't converge in PW6B95-D3(BJ).", "The rate is the singlet path's, which the products in their lowest spins can reach only by a change of spin. That crossing wasn't calculated, and can make it far slower, unless they can first form in that spin at little cost.", "Its highest saddle lies below the free reactants in electronic energy, where transition-state theory overstates the rate. No barrier was sought on the way into the complex before it."]}, "run_times": ["search over shapes, conformers and spins, with the learned potential OrbMol-v2, 4 runs (2 to 16 atoms): 12 to 99 s each on 4 vCPUs (AMD EPYC, Intel Xeon).", "ωB97X-D3(BJ) relaxations and vibrations, and single points in four functionals, in PySCF, 2 runs (15 to 16 atoms): 2,078 to 3,943 s each on 8 vCPUs (AMD EPYC).", "ωB97X-D3(BJ) relaxations and vibrations, and single points in four functionals, in PySCF, 2 runs (2 to 3 atoms): 9 to 39 s each on 4 vCPUs (AMD EPYC).", "search for a reaction's path, with the learned potential OrbMol-v2, 4 runs (18 atoms): 632 to 1,373 s each on 16 vCPUs (AMD EPYC, Intel Xeon).", "ωB97X-D3(BJ) saddle search and vibrations, and single points in four functionals, in PySCF, 2 runs (18 atoms): 1,023 to 3,311 s each on 16 vCPUs (AMD EPYC).", "ωB97X-D3(BJ) relaxation of a complex, its vibrations, and single points in four functionals, in PySCF (18 atoms): 2,919 s on 16 vCPUs (AMD EPYC)."]}